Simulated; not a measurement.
{"material": "amorphous Al₄₁Mg₃₇Si₂₂ oxide", "family": "silicate, aluminate and oxynitride glasses", "design": {"Al": 41, "Mg": 37, "Sr": 0, "La": 0, "Y": 0, "Sc": 0, "Ta": 0, "Ti": 0, "nitrogen": 0}, "nominal_atomic_percent": {"Al": 16.91, "Mg": 15.26, "Si": 9.07, "O": 58.76}, "method": "One small cell of this glass, which a learned potential quenched from the melt. r²SCAN in the DFT code relaxed the atoms without spin, in a cell whose volume the potential had set, and HSE06 was run on the result. A gap lies between a cell's highest filled and lowest empty levels at Γ, so tail and defect states count. The formation energy is from the elements' crystals and O₂ and N₂ molecules, with no correction. The quench is many orders of magnitude faster than any real melt's, and the glass has no hydrogen or pores, so a deposited film may be denser or lighter. This composition may crystallise or unmix when it is really melted.", "check_against_measurements": "None of these values has been checked against measurements.", "atoms_in_the_cell": {"Al": 14, "Mg": 12, "O": 47, "Si": 7}, "shows_crystalline_order": false, "formation_energy_ev_per_atom": -2.999, "r2scan_gap_ev": 4.027, "hse06_gap_ev": 5.1, "relaxation": {"converged": true, "steps": 6, "energy_change_ev": -0.065, "largest_force_left_ev_per_angstrom": 0.053}, "structure_from_the_learned_potential": {"cubic_cell_side_angstrom": 9.92, "positions_angstrom": {"Al": [[8.816, 8.057, 9.793], [5.319, 5.129, 6.371], [2.433, 9.358, 0.697], [4.102, 3.191, 8.738], [8.716, 5.264, 9.503], [6.869, 0.483, 9.462], [3.65, 4.416, 1.455], [7.988, 2.448, 4.437], [8.777, 2.715, 8.499], [5.136, 0.727, 2.316], [1.223, 3.977, 0.007], [1.946, 6.916, 0.073], [2.051, 1.699, 7.812], [0.365, 0.273, 9.418]], "Mg": [[9.918, 0.107, 3.059], [4.72, 6.961, 9.696], [6.664, 7.662, 7.388], [8.509, 7.597, 4.327], [4.881, 6.811, 3.447], [6.617, 3.142, 1.031], [0.394, 6.938, 7.619], [4.025, 9.577, 8.243], [3.261, 9.67, 4.734], [5.83, 2.299, 6.83], [1.409, 5.347, 5.233], [2.477, 1.761, 2.099]], "O": [[1.541, 3.463, 5.219], [6.871, 3.081, 3.132], [4.441, 2.226, 3.063], [2.141, 6.577, 6.781], [2.11, 3.532, 1.448], [6.936, 1.308, 5.356], [7.144, 6.387, 3.431], [0.678, 5.686, 9.48], [8.294, 3.77, 5.447], [1.985, 1.029, 3.782], [8.276, 6.867, 8.619], [4.674, 4.772, 2.875], [9.598, 1.734, 4.293], [8.603, 4.394, 7.863], [3.191, 8.02, 3.651], [5.159, 4.04, 7.701], [5.961, 9.134, 8.667], [0.919, 0.458, 1.23], [1.757, 1.074, 6.208], [6.34, 1.107, 1.099], [4.334, 6.241, 5.359], [4.79, 6.711, 7.694], [0.473, 8.263, 3.859], [2.181, 0.414, 9.025], [8.517, 9.772, 9.671], [6.928, 5.831, 6.411], [2.288, 3.32, 8.639], [9.398, 3.534, 0.057], [7.174, 2.001, 8.527], [7.4, 5.069, 0.839], [4.718, 3.414, 0.443], [5.361, 3.667, 5.237], [3.723, 8.763, 6.431], [5.708, 7.068, 1.437], [3.2, 8.144, 9.502], [9.497, 6.122, 5.972], [1.614, 5.891, 3.411], [0.555, 8.275, 9.15], [3.225, 5.727, 0.404], [7.119, 8.516, 5.679], [8.496, 7.292, 1.368], [4.088, 1.647, 7.807], [3.669, 0.275, 1.538], [1.685, 7.842, 1.556], [8.027, 9.548, 3.542], [0.159, 1.608, 8.233], [5.394, 9.71, 3.838]], "Si": [[3.646, 7.157, 6.563], [1.217, 1.942, 4.926], [1.732, 7.46, 3.179], [6.853, 9.725, 4.638], [8.32, 5.052, 6.356], [7.164, 6.435, 1.809], [5.323, 3.463, 3.645]]}}, "structure_relaxed_by_dft": {"cubic_cell_side_angstrom": 9.92, "positions_angstrom": {"Al": [[8.827, 8.071, 9.798], [5.322, 5.132, 6.378], [2.431, 9.348, 0.698], [4.104, 3.2, 8.729], [8.726, 5.267, 9.509], [6.875, 0.49, 9.46], [3.65, 4.411, 1.451], [7.984, 2.443, 4.442], [8.783, 2.716, 8.493], [5.145, 0.718, 2.311], [1.234, 3.97, 0.019], [1.942, 6.915, 0.079], [2.063, 1.701, 7.795], [0.381, 0.286, 9.402]], "Mg": [[0.008, 0.107, 3.07], [4.703, 6.938, 9.691], [6.651, 7.686, 7.374], [8.507, 7.609, 4.271], [4.872, 6.827, 3.457], [6.611, 3.16, 1.042], [0.382, 6.948, 7.59], [4.016, 9.583, 8.247], [3.187, 9.652, 4.773], [5.833, 2.305, 6.815], [1.424, 5.316, 5.227], [2.487, 1.753, 2.102]], "O": [[1.55, 3.438, 5.263], [6.88, 3.092, 3.137], [4.455, 2.222, 3.059], [2.145, 6.559, 6.797], [2.115, 3.525, 1.463], [6.925, 1.301, 5.355], [7.123, 6.414, 3.415], [0.666, 5.68, 9.524], [8.251, 3.735, 5.505], [1.964, 1.023, 3.775], [8.292, 6.883, 8.62], [4.681, 4.77, 2.866], [9.595, 1.74, 4.31], [8.611, 4.407, 7.875], [3.177, 8.017, 3.678], [5.198, 4.033, 7.707], [5.958, 9.155, 8.656], [0.915, 0.441, 1.224], [1.778, 1.03, 6.194], [6.361, 1.12, 1.104], [4.323, 6.233, 5.361], [4.801, 6.7, 7.698], [0.478, 8.262, 3.87], [2.186, 0.42, 9.019], [8.528, 9.781, 9.638], [6.93, 5.851, 6.403], [2.287, 3.319, 8.632], [9.4, 3.517, 0.061], [7.177, 2.016, 8.536], [7.407, 5.093, 0.838], [4.717, 3.416, 0.437], [5.35, 3.677, 5.235], [3.718, 8.748, 6.45], [5.685, 7.063, 1.425], [3.201, 8.137, 9.5], [9.501, 6.09, 5.96], [1.616, 5.885, 3.419], [0.568, 8.274, 9.154], [3.215, 5.708, 0.382], [7.125, 8.521, 5.662], [8.458, 7.354, 1.384], [4.088, 1.655, 7.787], [3.679, 0.28, 1.513], [1.703, 7.833, 1.573], [8.027, 9.574, 3.523], [0.167, 1.616, 8.206], [5.402, 9.695, 3.826]], "Si": [[3.649, 7.142, 6.574], [1.221, 1.93, 4.937], [1.729, 7.449, 3.197], [6.857, 9.727, 4.62], [8.315, 5.051, 6.36], [7.148, 6.466, 1.802], [5.327, 3.466, 3.645]]}}, "run_times": ["a learned potential's quench at 7 K/ps in LAMMPS, 4 melts to a run, 4 runs (400 to 403 atoms): 4,160 to 4,257 s each on 4 vCPUs (AMD EPYC).", "a learned potential's quench of 6 small cells in LAMMPS (80 atoms): 305 s on 4 vCPUs (AMD EPYC).", "r²SCAN relaxation, 6 runs (78 to 82 atoms): 10 to 39 s each on 16 vCPUs (AMD EPYC, Intel Xeon).", "r²SCAN single point, 6 runs (78 to 82 atoms): 6 to 11 s each on 16 vCPUs (AMD EPYC, Intel Xeon).", "HSE06 single point, 6 runs (78 to 82 atoms): 19 to 22 s each on 16 vCPUs (AMD EPYC)."]}